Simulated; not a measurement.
{"formula": "Cs2LiScAt6", "space_group": "Fm-3m", "property": "electric field gradients and quadrupole couplings", "method": {"name": "r²SCAN+rVV10", "program": "dft", "known_error": "In our tests on 74 crystals, 83 quadrupole couplings of various elements lay typically 10% from the measured ones, and within 25% four times in five, though small ones can be far off."}, "notes": ["The gradients are for atoms at rest. Vzz is the tensor's principal value of largest size.", "Spin–orbit coupling is left out, which can move the gradients at and beside At. In our tests it moved some heavy elements' by next to nothing, and Bi's in Bi₂Se₃ by over half.", "We haven't compared a gradient at At with measurement, so the known error doesn't cover it.", "The remaining notes are on the crystal's structure and ground state.", "Nearly all the compounds of At from which the hull is built are copies of like elements' compounds, so a missing competing phase is likelier than usual.", "Spin–orbit coupling, left out unless a result names it, is strong in At. In our r²SCAN tests it raised four astatides' formation energies by 0.2 eV per At atom, lowered KAtF₄'s by as much, and narrowed the astatides' gaps by up to 0.9 eV.", "The gap in r²SCAN+rVV10 is typically 20 to 30% too narrow, by our tests.", "With spin–orbit coupling a gap in r²SCAN+rVV10 is usually too narrow, so it needn't be nearer the real one than the gap without."], "values": {"sites": {"Cs": {"Vzz_1e21_V_per_m2": 0.0}, "Li": {"Vzz_1e21_V_per_m2": 0.0}, "Sc": {"Vzz_1e21_V_per_m2": 0.0}, "At": {"Vzz_1e21_V_per_m2": 50.5, "asymmetry": 0.0, "Vzz_axis": "along ⟨100⟩ (along its bonds to Li and Sc)"}}}, "structure": {"cell": {"a": 11.98}, "sites": [["Cs", "8c", 0.25, 0.25, 0.25], ["Li", "4a", 0, 0, 0], ["Sc", "4b", 0.5, 0.5, 0.5], ["At", "24e", 0.2523, 0, 0]], "relaxed_in": "r²SCAN+rVV10", "starting_structure": "a guess, made by putting other elements into a known structure and scaling its cell"}, "ground_state": {"method": "r²SCAN+rVV10", "program": "dft", "energy_above_hull_meV_per_atom": 19, "magnetic_order": "none"}, "notes_on_the_results": {"notes": ["Among the atoms of At, Vzz lies along 3 different directions.", "By Löwdin's projections, At's p orbital along the axis of Vzz holds 1.72 electrons, and the two across it 1.84 each on average. These counts move charge from anions to cations, so they compare only between sites with like neighbours, and to about 0.03 electron. In our tests an imbalance of under 0.2 electron followed the gradient poorly."]}, "run_times": {"this_property": ["r²SCAN+rVV10 single point with electric field gradients (10 atoms, 5×5×5 k-mesh): 25 s on 4 vCPUs (Intel Xeon).", "r²SCAN+rVV10 single point (10 atoms, 5×5×5 k-mesh): 33 s on 4 vCPUs (Intel Xeon).", "Together these used 3.9 vCPU-minutes."]}}